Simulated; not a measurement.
{"formula": "SrPd9Al2", "space_group": "I4_1/amd", "property": "orbital make-up of the electronic states", "method": {"name": "r²SCAN, with Löwdin's projections of the states", "program": "our DFT code", "known_error": "In our tests on 61 crystals, our DFT code and VASP agreed within 0.05 eV on a centre and 1 point on a share nine times in ten, but another choice of orbitals often changes a share by 10 to 60% of itself, and typically moves a centre by 0.1 eV, or by 0.3 for an early metal's d and 0.7 for a metal's p."}, "notes": ["Our DFT code projects the states on free atoms' orbitals, made orthogonal by Löwdin's method, and our own script averages over energy, so counts and shares are approximate.", "A shell's centre is the mean energy of the middle 80% of its filled states, over all its element's atoms, and its marks are the means around their 10% and 90% points. Its count includes its share of the bonds, so a formally empty shell has one too.", "Energies are from the Fermi level, and states are counted down to −12 eV, or −17 for Al 3p. A shell may have gaps between its marks, so its centre is a mean and needn't be a level. Weight in a distant band can pull a mark far out, and the centre too.", "Densities of states are of both spins, and are converged to about 5%, except beside narrow peaks and in dips. Those at the Fermi level are averaged over about 0.1 eV, so beside a steep edge they take in its tail.", "The rest of the states lies in shells that aren't named, such as most elements' outer s, or in no orbital, as between the atoms. Most metals' empty p shells aren't projected on, so their neighbours' counts and shares take in part of that weight.", "The empty d shell of Sr is projected on for the shares, and not for the counts.", "The d shell of Sr is wide enough to take in part of the neighbours' states, so its weight at the Fermi level can be too high."], "structure": {"origin_choice": 2, "cell": {"a": 10.794, "c": 6.829}, "sites": [["Sr", "4a", 0, 0.75, 0.125], ["Pd", "4b", 0, 0.25, 0.375], ["Pd", "32i", 0.1238, 0.052, 0.1846], ["Al", "8d", 0, 0, 0.5]], "relaxed_in": "r²SCAN", "starting_structure": "a guess, made by putting other elements into another crystal's structure, and relaxing or resizing it with learned potentials"}, "values": {"filled_shells": {"Pd 4d": {"electrons_per_atom": 9.4, "centre_eV": -2.72, "lower_mark_eV": -4.6, "upper_mark_eV": -0.9}, "Al 3p": {"electrons_per_atom": 2.0, "centre_eV": -3.79, "lower_mark_eV": -5.4, "upper_mark_eV": -1.2}}, "states_at_the_fermi_level_per_eV_per_atom": 0.38, "mean_states_per_eV_per_atom_in_ranges_from_the_fermi_level": {"−1.5 to 0 eV": 1.18, "−0.3 to 0 eV": 0.53, "0 to 0.3 eV": 0.35, "0 to 1.5 eV": 0.33}, "shares_at_the_fermi_level_percent": {"Pd 4d": 62, "Al 3p": 8, "Sr 4d": 5, "the rest": 25}, "states_at_the_fermi_level_per_eV_per_atom_of_its_element": {"Sr 4d": 0.21, "Pd 4d": 0.32, "Al 3p": 0.18}}, "ground_state": {"method": "r²SCAN", "program": "our DFT code", "energy_above_hull_meV_per_atom": 0, "magnetic_order": "none"}, "notes_on_the_results": {"notes": ["Within 1.5 eV of the Fermi level the density of states, per eV and atom and averaged over about 0.1 eV, is highest (1.82) at the lower end of that range. Within 1.5 eV of the Fermi level it is lowest (0.25) at +1.05 eV."]}, "run_times": {"this_property": ["Our DFT code, r²SCAN single point with density of states, 2 runs (24 atoms, 6×6×6 k-mesh, 12×12×12 k-mesh for the density of states): 2.6 to 2.8 min each on 16 vCPUs (Intel Xeon).", "Of these, the runs added for the analysis of the shells (methods run: r²SCAN) used 45 vCPU-minutes.", "Of these, the runs added for the analysis of the Fermi level (methods run: r²SCAN) used 41 vCPU-minutes.", "A calculation may also rest on runs that weren't added for it."]}}